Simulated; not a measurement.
{"material": "P6₃/mmc YCuO₂(11-22) on Pm-3m BaZrO₃(100)", "family": "junctions of semiconductors and insulators", "design": {"substrate": "BaZrO3", "film": "YCuO2", "fit": 1}, "method": "One abrupt interface between two stoichiometric slabs in vacuum, at 0 K, with the film strained to the substrate. Indices are on the axes of each space group's standard setting. Each crystal was relaxed beforehand in r²SCAN+rVV10 in VASP. The learned potential PET-MAD ranked its faces and endings, and with D3 chose the arrangement, and but for magnetic metals and some other magnets set the film's thinning and inner displacements and each slab's far face, which DFT holds as they are. r²SCAN+rVV10 in our DFT code (PAW, 480 eV, dipole correction) relaxed up to 6 Å on each side of the interface, and the same atoms of each slab alone, for up to three pairs of endings. The values are those of the pair with the highest work of separation less the cost of its two cuts, which is the potential's less what the bare slabs gain in DFT. Band edges are those of the unstrained bulk crystals in HSE06, plus any spin–orbit shift from r²SCAN in VASP, lined up by the atoms' potentials in each slab's middle, and followed to the interface along any field there.", "check_against_measurements": {"summary": "The valence offsets were compared with published measurements on 103 pairs, whatever face was measured, and the conduction offsets on 40, many of them derived from measured gaps. They were 0.91 and 0.93 eV off (root mean square). Half of the valence offsets were within 0.38 eV, but 19 missed by over 1 eV, and the worst by 3.9 eV. Sorted afterwards, those with a face that is said to be made neutral by a partly filled plane, or with a warning of a field, did no better than predicting no change, and those with a gap of over 6 eV were about 1.2 eV off. The work and the dipole are unchecked. About a fifth of the library was added after this comparison: most of its magnets, ordered alloys and semimetals, every crystal of over 24 atoms, and those with Pr, Nd or a noble gas.", "properties": {"valence offset": {"bar": "missed, with a mean error in a change of 0.92 eV, against a bar of 0.35 and 1.76 for predicting no change", "least_change_taken_as_resolved": "0.95 eV"}, "conduction offset": {"bar": "missed, with a mean error in a change of 0.70 eV, against a bar of 0.35 and 1.42 for predicting no change", "least_change_taken_as_resolved": "0.95 eV"}}}, "warnings": ["Nothing tests how far the two crystals would react in time, or whether this interface could be grown. Other faces, endings or oxygen contents can give very different values."], "caution": "Some of these results are doubtful; see the notes after them.", "substrate": {"formula": "BaZrO3", "space_group": "Pm-3m", "lattice_lengths_A": [4.195, 4.195, 4.195], "face": "(100)", "cells_in_the_ending": 1, "outer_planes_before_relaxing": "ZrO₂, BaO at 2.1 Å", "on_the_relaxed_bare_face": "each element's outermost atom lies at a depth of 0.0 Å for O, 0.0 Å for Zr and 1.9 Å for Ba", "hse06_gap_eV": 4.68, "r2scan_rvv10_gap_without_spin_orbit_coupling_eV": 3.74, "spin_orbit_coupling_included": true, "bare_ionisation_energy_eV": 6.45, "bare_electron_affinity_eV": 1.77}, "film": {"formula": "YCuO2", "space_group": "P6_3/mmc", "lattice_lengths_A": [3.519, 3.519, 11.347], "face": "(11-22)", "cells_in_the_ending": 1, "outer_planes_before_relaxing": "O, Cu at 0.5 Å, O at 1.1 Å, Y₂ at 1.4 Å (the cut goes through a plane of O₂, and leaves it partly filled, with O)", "on_the_relaxed_bare_face": "each element's outermost atom lies at a depth of 0.0 Å for O, 0.6 Å for Cu and 1.2 Å for Y", "note": "The lattice lengths are the unstrained crystal's, and the bare levels the strained film's.", "hse06_gap_eV": 3.93, "r2scan_rvv10_gap_without_spin_orbit_coupling_eV": 2.94, "spin_orbit_coupling_included": true, "bare_ionisation_energy_eV": 5.89, "bare_electron_affinity_eV": 1.97}, "fit": "1 cell of YCuO₂(11-22) on 4 of BaZrO₃(100), with [1-100] along [011], in 70.4 Å² and 188 atoms; the film is strained by −0.1% and −2.7% in the plane and +1.2% along its normal", "values": {"valence_offset_eV": 0.58, "conduction_offset_eV": -0.17, "work_of_separation_J_per_m2": 1.94, "shortest_distance_across_A": 2.05, "interface_dipole_eV": 0.03, "alignment": "straddling (type I), with the lower conduction edge in YCuO₂ and the higher valence edge in YCuO₂"}, "standard_errors": {}, "definitions": {"valence_offset_eV": "The film's valence edge less the substrate's.", "conduction_offset_eV": "The film's conduction edge less the substrate's.", "work_of_separation_J_per_m2": "The energy to part the interface into two relaxed slabs, with the film still strained.", "shortest_distance_across_A": "The shortest distance between an atom of the substrate and one of the film.", "interface_dipole_eV": "How far joining raises the film's levels against the substrate's, from where a common vacuum level puts them."}, "search": ["the learned potential PET-MAD, with D3's dispersion, relaxed 32 placings of 2 pairs of endings, and has a work of separation of 1.99 J/m² for this one", "BaZrO₃ ends, before relaxing and in one cell of its face, in ZrO₂, BaO at 2.1 Å", "YCuO₂ ends, before relaxing and in one cell of its face, in O, Cu at 0.5 Å, O at 1.1 Å, Y₂ at 1.4 Å (the cut goes through a plane of O₂, and leaves it partly filled, with O)"], "other_endings": ["in the same DFT with BaZrO₃ ending in BaO, ZrO₂ at 2.1 Å, which ranks 0.64 J/m² behind: valence offset +1.41 eV, conduction offset +0.66 eV, dipole +2.53 eV and work of separation 1.30 J/m², with a bare ionisation energy of 4.78 eV for BaZrO₃ and Cu–O nearest across (its joined cell's furthest atom, of O, moved 3.37 Å; less sure, for a rearranged joined cell and the start of a reaction or of mixing)"], "bonding": "shortest distance across 2.05 Å (Cu–O, the film's atom first); contacts within 1.17 times their covalent radii and 0.7 Å of both atoms' shortest: Cu–O 1.4 per nm² at 2.05 Å, O–Zr 5.7 per nm² at 2.08–2.37 Å, Y–O 2.8 per nm² at 2.15–2.16 Å", "structure": {"cell_A": [[4.195, 4.195, 0.0], [-8.389, 8.389, 0.0], [0.0, 0.0, 53.76]], "symbols": "Ba O Zr O O Ba O Zr O O Ba O Zr O O Ba O Zr O O Ba O Zr O O Ba O Zr O O Ba O Zr O O Ba O Zr O O Ba O Zr O O Ba O Zr O O Ba O Zr O O Ba O Zr O O Ba O Zr O O Ba O Zr O O Ba O Zr O O Ba O Zr O O Ba O Zr O O Ba O Zr O O Ba O Zr O O Ba O Zr O O O Cu O Y Y O O Cu Cu O O Y Y O O Cu Cu O O Y Y O O Cu Cu O O Y Y O O Cu Cu O O Y Y O O Cu Cu O O Y Y O O Cu Cu O O Y Y O O Cu Cu O O Y Y O O Cu Cu O O Y Y O O Cu Cu O O Y Y O O Cu Cu O O Y Y O Cu O", "substrate_atoms": 100, "positions_from_the_learned_potential_A": [[-4.19, 4.2, 7.46], [-2.11, 6.29, 7.3], [-2.1, 6.29, 9.35], [-4.2, 6.29, 9.37], [-2.1, 4.19, 9.37], [0.0, 8.39, 11.52], [-2.1, 6.29, 11.5], [-2.1, 6.29, 13.59], [-4.19, 6.29, 13.59], [-2.1, 4.19, 13.59], [-4.19, 4.19, 15.68], [-2.1, 6.29, 15.68], [-2.1, 6.29, 17.78], [-4.19, 6.29, 17.78], [-2.1, 4.19, 17.78], [-4.19, 4.19, 19.88], [-2.1, 6.29, 19.88], [-2.12, 6.29, 21.98], [-4.2, 6.19, 21.92], [-2.01, 4.19, 22.0], [-0.07, 8.32, 24.07], [-2.13, 6.35, 24.07], [-2.29, 6.2, 26.14], [-4.27, 6.33, 26.15], [-2.15, 4.21, 25.76], [-4.19, 8.39, 7.46], [-2.11, 10.48, 7.3], [-6.29, 6.29, 9.35], [-4.2, 10.48, 9.37], [-2.1, 8.39, 9.37], [-4.19, 8.39, 11.52], [-2.1, 10.49, 11.5], [-2.1, 10.49, 13.59], [-4.19, 10.49, 13.59], [-2.1, 8.39, 13.59], [-4.19, 8.39, 15.68], [-2.1, 10.49, 15.68], [-2.1, 10.49, 17.78], [-4.19, 10.49, 17.78], [-2.1, 8.39, 17.78], [-4.19, 8.39, 19.88], [-2.1, 10.49, 19.88], [-2.11, 10.47, 21.98], [-4.19, 10.57, 21.96], [-2.19, 8.38, 21.94], [-4.27, 8.33, 24.09], [-6.2, 6.28, 24.06], [-2.19, 10.24, 26.16], [-4.18, 10.41, 25.79], [-2.05, 8.27, 26.09], [-8.38, 8.39, 7.46], [2.09, 2.09, 7.3], [-6.29, 10.49, 9.35], [-0.0, 2.09, 9.37], [-6.29, 8.39, 9.37], [-4.19, 12.58, 11.52], [-6.29, 10.49, 11.5], [-6.29, 10.49, 13.59], [0.0, 2.1, 13.59], [-6.29, 8.39, 13.59], [0.0, 0.0, 15.68], [-6.29, 10.49, 15.68], [-6.29, 10.49, 17.78], [0.0, 2.1, 17.78], [-6.29, 8.39, 17.78], [0.0, 0.0, 19.88], [-6.29, 10.49, 19.88], [2.11, 2.13, 21.98], [0.01, 2.03, 21.96], [-6.22, 8.4, 22.01], [-8.28, 8.42, 24.13], [2.09, 2.26, 24.09], [2.2, 2.26, 26.15], [0.12, 2.33, 26.01], [-6.31, 8.48, 26.23], [0.01, 4.2, 7.46], [2.09, 6.29, 7.3], [-2.1, 2.1, 9.35], [-0.0, 6.29, 9.37], [2.1, 4.19, 9.37], [0.0, 4.19, 11.52], [2.1, 6.29, 11.5], [2.1, 6.29, 13.59], [0.0, 6.29, 13.59], [2.1, 4.19, 13.59], [0.0, 4.19, 15.68], [2.1, 6.29, 15.68], [2.1, 6.29, 17.78], [0.0, 6.29, 17.78], [2.1, 4.19, 17.78], [0.0, 4.19, 19.88], [2.1, 6.29, 19.88], [-2.08, 2.09, 21.97], [-0.0, 6.37, 21.98], [2.02, 4.2, 21.87], [0.03, 4.28, 24.06], [2.1, 6.12, 24.06], [-1.91, 2.22, 26.09], [0.05, 6.25, 26.26], [2.46, 4.3, 26.4], [-0.93, 4.58, 46.46], [0.34, 3.51, 45.85], [1.58, 2.26, 45.46], [-2.52, 4.59, 45.22], [-4.78, 11.25, 45.13], [0.76, 6.93, 44.87], [-6.91, 7.61, 44.81], [1.91, 5.65, 44.41], [-5.7, 6.44, 44.25], [-4.4, 5.24, 43.89], [3.25, 4.55, 43.87], [-0.76, 7.31, 43.42], [-7.2, 9.48, 43.64], [-1.66, 5.28, 43.28], [-5.07, 10.19, 43.26], [-0.39, 4.08, 42.74], [-3.82, 9.02, 42.69], [-2.62, 7.78, 42.18], [0.8, 2.85, 42.15], [-3.42, 5.72, 41.88], [2.91, 3.56, 41.83], [0.14, 7.77, 41.51], [-7.57, 8.48, 41.55], [1.35, 6.55, 40.97], [-6.36, 7.25, 41.0], [-5.13, 6.04, 40.45], [2.54, 5.32, 40.45], [-1.65, 8.12, 40.15], [0.45, 1.83, 40.15], [-2.37, 6.0, 39.86], [-5.83, 10.93, 39.86], [-1.14, 4.8, 39.3], [-4.62, 9.71, 39.31], [-3.4, 8.51, 38.75], [0.07, 3.59, 38.75], [-4.11, 6.39, 38.45], [2.18, 4.3, 38.45], [-0.64, 8.47, 38.16], [0.09, 0.81, 38.16], [0.59, 7.27, 37.6], [-7.08, 7.98, 37.6], [-5.86, 6.78, 37.05], [1.8, 6.06, 37.05], [-2.38, 8.86, 36.75], [-0.28, 2.57, 36.75], [-3.1, 6.74, 36.46], [1.82, 3.27, 36.45], [-1.88, 5.54, 35.9], [-5.35, 10.45, 35.9], [-4.13, 9.24, 35.35], [-0.66, 4.33, 35.35], [-4.85, 7.13, 35.05], [1.45, 5.03, 35.05], [-1.37, 9.2, 34.75], [-0.64, 1.55, 34.75], [-0.15, 8.0, 34.2], [-7.82, 8.72, 34.2], [-6.6, 7.52, 33.65], [1.07, 6.79, 33.65], [-3.12, 9.59, 33.35], [-1.02, 3.3, 33.35], [-3.81, 7.47, 33.06], [1.09, 4.01, 33.05], [-2.6, 6.25, 32.47], [2.3, 2.8, 32.49], [-4.87, 9.98, 31.93], [-1.4, 5.02, 31.91], [-5.55, 7.85, 31.7], [0.71, 5.76, 31.69], [-2.12, 9.97, 31.35], [-1.35, 2.24, 31.34], [-0.88, 8.74, 30.87], [-0.15, 1.06, 30.66], [-7.26, 8.25, 30.17], [0.35, 7.54, 30.3], [-3.85, 10.35, 29.89], [-1.73, 3.97, 29.89], [-4.32, 8.15, 29.8], [0.38, 4.66, 29.69], [-3.13, 6.92, 29.24], [1.5, 3.28, 29.23], [-5.75, 10.48, 28.43], [-2.06, 5.73, 28.36], [-5.96, 8.27, 28.36], [0.03, 6.43, 28.41], [-1.97, 2.51, 28.23], [3.06, 4.89, 28.29], [-2.49, 10.46, 28.19]], "relaxed_positions_A": [[-4.19, 4.2, 7.46], [-2.11, 6.29, 7.3], [-2.1, 6.29, 9.35], [-4.2, 6.29, 9.37], [-2.1, 4.19, 9.37], [0.0, 8.39, 11.52], [-2.1, 6.29, 11.5], [-2.1, 6.29, 13.59], [-4.19, 6.29, 13.59], [-2.1, 4.19, 13.59], [-4.19, 4.19, 15.68], [-2.1, 6.29, 15.68], [-2.1, 6.29, 17.78], [-4.19, 6.29, 17.78], [-2.1, 4.19, 17.78], [-4.19, 4.19, 19.88], [-2.1, 6.29, 19.88], [-2.12, 6.29, 21.97], [-4.2, 6.21, 21.92], [-2.03, 4.19, 22.02], [-0.07, 8.31, 24.05], [-2.15, 6.36, 24.08], [-2.29, 6.19, 26.13], [-4.28, 6.37, 26.2], [-2.17, 4.2, 25.77], [-4.19, 8.39, 7.46], [-2.11, 10.48, 7.3], [-6.29, 6.29, 9.35], [-4.2, 10.48, 9.37], [-2.1, 8.39, 9.37], [-4.19, 8.39, 11.52], [-2.1, 10.49, 11.5], [-2.1, 10.49, 13.59], [-4.19, 10.49, 13.59], [-2.1, 8.39, 13.59], [-4.19, 8.39, 15.68], [-2.1, 10.49, 15.68], [-2.1, 10.49, 17.78], [-4.19, 10.49, 17.78], [-2.1, 8.39, 17.78], [-4.19, 8.39, 19.88], [-2.1, 10.49, 19.88], [-2.11, 10.47, 21.98], [-4.19, 10.55, 21.98], [-2.18, 8.38, 21.95], [-4.28, 8.32, 24.08], [-6.2, 6.26, 24.07], [-2.19, 10.22, 26.16], [-4.18, 10.38, 25.81], [-2.01, 8.26, 26.13], [-8.38, 8.39, 7.46], [2.09, 2.09, 7.3], [-6.29, 10.49, 9.35], [-0.0, 2.09, 9.37], [-6.29, 8.39, 9.37], [-4.19, 12.58, 11.52], [-6.29, 10.49, 11.5], [-6.29, 10.49, 13.59], [0.0, 2.1, 13.59], [-6.29, 8.39, 13.59], [0.0, 0.0, 15.68], [-6.29, 10.49, 15.68], [-6.29, 10.49, 17.78], [0.0, 2.1, 17.78], [-6.29, 8.39, 17.78], [0.0, 0.0, 19.88], [-6.29, 10.49, 19.88], [2.11, 2.12, 21.97], [0.01, 2.05, 21.97], [-6.23, 8.4, 22.03], [-8.28, 8.41, 24.12], [2.09, 2.27, 24.09], [2.19, 2.26, 26.14], [0.12, 2.35, 26.02], [-6.34, 8.49, 26.23], [0.01, 4.2, 7.46], [2.09, 6.29, 7.3], [-2.1, 2.1, 9.35], [-0.0, 6.29, 9.37], [2.1, 4.19, 9.37], [0.0, 4.19, 11.52], [2.1, 6.29, 11.5], [2.1, 6.29, 13.59], [0.0, 6.29, 13.59], [2.1, 4.19, 13.59], [0.0, 4.19, 15.68], [2.1, 6.29, 15.68], [2.1, 6.29, 17.78], [0.0, 6.29, 17.78], [2.1, 4.19, 17.78], [0.0, 4.19, 19.88], [2.1, 6.29, 19.88], [-2.08, 2.09, 21.96], [-0.01, 6.36, 21.99], [2.04, 4.2, 21.88], [0.02, 4.28, 24.04], [2.1, 6.11, 24.06], [-1.91, 2.21, 26.08], [0.05, 6.23, 26.26], [2.49, 4.29, 26.4], [-0.94, 4.61, 46.45], [0.33, 3.53, 45.85], [1.58, 2.29, 45.45], [-2.52, 4.61, 45.22], [-4.79, 11.27, 45.12], [0.75, 6.95, 44.86], [-6.92, 7.63, 44.81], [1.91, 5.67, 44.4], [-5.7, 6.46, 44.24], [-4.41, 5.26, 43.88], [3.24, 4.57, 43.86], [-0.76, 7.33, 43.41], [-7.2, 9.5, 43.64], [-1.67, 5.3, 43.27], [-5.07, 10.21, 43.25], [-0.39, 4.1, 42.74], [-3.82, 9.04, 42.69], [-2.62, 7.8, 42.17], [0.8, 2.87, 42.15], [-3.43, 5.74, 41.88], [2.91, 3.58, 41.83], [0.14, 7.8, 41.51], [-7.57, 8.5, 41.55], [1.34, 6.57, 40.96], [-6.36, 7.27, 41.0], [-5.13, 6.06, 40.45], [2.54, 5.34, 40.45], [-1.65, 8.14, 40.15], [0.45, 1.85, 40.15], [-2.37, 6.02, 39.85], [-5.84, 10.95, 39.85], [-1.15, 4.82, 39.3], [-4.62, 9.73, 39.3], [-3.4, 8.53, 38.75], [0.07, 3.61, 38.75], [-4.12, 6.41, 38.45], [2.18, 4.32, 38.45], [-0.64, 8.49, 38.15], [0.09, 0.83, 38.15], [0.58, 7.29, 37.6], [-7.09, 8.01, 37.6], [-5.87, 6.8, 37.05], [1.8, 6.08, 37.05], [-2.39, 8.88, 36.75], [-0.29, 2.59, 36.75], [-3.11, 6.76, 36.45], [1.82, 3.3, 36.45], [-1.88, 5.56, 35.9], [-5.36, 10.47, 35.9], [-4.14, 9.27, 35.35], [-0.67, 4.35, 35.34], [-4.85, 7.15, 35.05], [1.44, 5.05, 35.05], [-1.38, 9.23, 34.75], [-0.65, 1.57, 34.75], [-0.15, 8.02, 34.2], [-7.82, 8.74, 34.2], [-6.6, 7.54, 33.65], [1.06, 6.81, 33.64], [-3.12, 9.61, 33.35], [-1.02, 3.32, 33.34], [-3.81, 7.48, 33.06], [1.09, 4.03, 33.06], [-2.61, 6.27, 32.46], [2.3, 2.81, 32.49], [-4.87, 10.0, 31.94], [-1.39, 5.04, 31.91], [-5.56, 7.87, 31.69], [0.72, 5.77, 31.67], [-2.11, 9.99, 31.36], [-1.33, 2.24, 31.35], [-0.87, 8.77, 30.87], [-0.14, 1.07, 30.63], [-7.25, 8.27, 30.16], [0.36, 7.57, 30.31], [-3.86, 10.37, 29.88], [-1.71, 3.97, 29.87], [-4.3, 8.16, 29.82], [0.39, 4.68, 29.68], [-3.12, 6.92, 29.24], [1.51, 3.3, 29.2], [-5.75, 10.47, 28.46], [-2.05, 5.73, 28.38], [-5.91, 8.26, 28.33], [0.02, 6.47, 28.39], [-1.98, 2.5, 28.23], [3.08, 4.89, 28.27], [-2.48, 10.46, 28.21]], "largest_force_eV_per_A": 0.024}, "notes_on_the_results": {"warnings": ["YCuO₂'s bare levels, and so the dipole, are those of its partly filled plane, and may be far from a real surface's. So may the line-up, where the crystals hardly bond.", "The joined cell has rearranged, moving an atom of O in YCuO₂ by 3.4 Å, and another search could end elsewhere.", "The crystals have begun to react or mix, and the values include that. These atoms have lost at least half of their shortest bonds to their own crystal, and are bonded to the other: 1 Cu of YCuO₂ (from O to O) and 1 O of YCuO₂ (from Cu to Zr)."]}, "run_times": ["structure search with the learned potential PET-MAD and D3 (188 atoms): 483 s on 16 vCPUs (Intel Xeon).", "r²SCAN+rVV10 potentials and edges of a bulk crystal in our DFT code, 2 runs (5 to 8 atoms): 5 to 6 s each on 16 vCPUs (AMD EPYC).", "HSE06 band edges of a bulk crystal in our DFT code, 2 runs (5 to 8 atoms): 5 to 12 s each on 16 vCPUs (AMD EPYC).", "r²SCAN+rVV10 relaxation of a slab in our DFT code, 5 runs (88 to 188 atoms): 59 to 2,735 s each on 16 vCPUs (AMD EPYC, Intel Xeon).", "r²SCAN+rVV10 single point of a slab in our DFT code, 5 runs (88 to 188 atoms): 46 to 459 s each on 16 vCPUs (AMD EPYC, Intel Xeon)."]}